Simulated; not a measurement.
{"formula": "Y2MnGe3", "space_group": "Pmm2", "property": "Bader charges", "method": {"name": "r²SCAN, with Bader's analysis of the density", "program": "our DFT code", "known_error": "In our tests on over 100 crystals, our DFT code's and VASP's mean charges of an element differed by 0.01 e in the median, and by about 0.3 e at most, in perchlorates, where our DFT code's match a calculation with all the electrons."}, "notes": ["Sites are numbered by element in the order of the structure's list, and are given only where an element's atoms differ by 0.05 e or more.", "A Bader charge is not an oxidation state: in a salt it's usually smaller, and in an alloy it also counts how the atoms share the space.", "Our own script averages the atoms' charges, and gives any maximum of the density on a bond between two like atoms of a non-metal or metalloid to those atoms.", "Electrons between the atoms, as in an electride, count as an atom's unless the density has a maximum there.", "The remaining notes are on the crystal's structure and ground state.", "r²SCAN can give a metal moments that are too large, or that the real one lacks, and can choose the wrong order."], "caution": "The crystal's structure or ground state is in some doubt; see the notes after the results.", "values": {"mean_charges_e": {"Y": 1.65, "Mn": -0.11, "Ge": -1.06}, "charges_of_unlike_sites_e": {"Ge1": -1.07, "Ge2": -1.25, "Ge3": -0.87}, "mean_basin_volumes_Å3": {"Y": 16.6, "Mn": 18.8, "Ge": 24.5}}, "structure": {"cell": {"a": 4.029, "b": 4.289, "c": 7.249}, "sites": [["Y", "1a", 0, 0, 0], ["Y", "1b", 0, 0.5, 0.5107], ["Mn", "1c", 0.5, 0, 0.3345], ["Ge", "1c", 0.5, 0, 0.6664], ["Ge", "1d", 0.5, 0.5, 0.1806], ["Ge", "1d", 0.5, 0.5, 0.8414]], "relaxed_in": "r²SCAN", "starting_structure": "a guess, made by putting other elements into a known structure and scaling its cell"}, "ground_state": {"method": "r²SCAN", "program": "our DFT code", "energy_above_hull_meV_per_atom": 133, "magnetic_order": "ferromagnetic", "kind_of_order_is_decided_in_this_method": false}, "notes_on_the_results": {"notes": ["The remaining notes are on the crystal's structure and ground state.", "The magnetic order is undecided, since the lowest states are too close to rank with confidence."]}, "run_times": {"this_property": ["Our DFT code, r²SCAN single point with Bader charges (6 atoms, 672 k-points, spin-polarised): 95 s on 4 vCPUs (AMD EPYC)."]}}